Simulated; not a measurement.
{"series": "The cleavage of α-quartz SiO2", "what_changes": "the plane", "about": "These values are gathered from the members' own records, and the series may have further members that aren't given here. A pair of members is compared in the methods that have both. The methods disagree on it if two put it in opposite orders, each by more than any stated margin, and it's otherwise too close to tell if one is within that margin. Signs are counted likewise. A percentage is null where the mean size is within the margin. Agreement between methods doesn't show that they're right.", "quantities": [{"quantity": "the lowest relaxed work of separation, in J/m²", "methods_and_checks": ["The work of separation is the energy to part the crystal at a cut, per unit area, and so is the sum of the two new faces' energies. The rigid one moves the two sides apart with no atom relaxed, and the traction is its slope with the opening. r²SCAN relaxed a member in VASP 6.6.1 (a patched build), and any other functional is a single point on its structures, strained to its own lattice but for HSE06 and r²SCAN+rVV10. On the cases calculated so far, the main method missed its check against published measurements, most of them taken from abstracts or at second hand: Griffith's toughness was off by 31% (0.18 MPa√m) at the median of 37 measured planes of brittle crystals, and too low in 25, and the order was right in 92% of the pairs whose measurements differ by over 30%. The plane of lowest toughness was one that is seen to cleave most readily in 36 of 47 crystals."], "members": [{"member": "(0 0 0 1)", "note": "Atoms over 2 Å below the narrow slab's faces moved by up to 1.6 Å, which in a metastable crystal may begin another phase. Part of the gain would then be the crystal's, and grow with the slab's thickness. Even in the plane's own cell, the clean faces are a reconstruction that the search found, and which may need heat to form. Relaxed as they were cut, their work without spin is 3.43 J/m², or 285%, higher. The wider slab's relaxation reaches its held middle, whose bonds changed by up to 0.4% and whose forces reach 0.6 eV/Å. So a thicker slab may give a lower work. Atoms over 2 Å below the wider slab's faces moved by up to 1.3 Å, which in a metastable crystal may begin another phase. Part of the gain would then be the crystal's, and grow with the slab's thickness.", "r2SCAN": 1.162, "PBEsol": 0.863, "r2SCAN+rVV10": 1.381, "HSE06": 1.002}, {"member": "(1 0 -1 0)", "note": "Atoms over 2 Å below the narrow slab's faces moved by up to 1.2 Å, which in a metastable crystal may begin another phase. Part of the gain would then be the crystal's, and grow with the slab's thickness. The cut's two faces differ, and charge or a field can pass between them through so thin a slab. The work may then depend on its thickness. The rigid cut has no gap, as is usual for a polar cut, whose work may be much lower with a stepped cut in a larger cell than was searched. The wider slab's relaxation reaches its held middle, whose bonds changed by up to 1.0% and whose forces reach 0.7 eV/Å. So a thicker slab may give a lower work. Atoms over 2 Å below the wider slab's faces moved by up to 1.2 Å, which in a metastable crystal may begin another phase. Part of the gain would then be the crystal's, and grow with the slab's thickness. ", "r2SCAN": 1.882, "PBEsol": 1.58, "r2SCAN+rVV10": 2.06, "HSE06": 1.788}, {"member": "(0 1 -1 1)", "note": "Atoms over 2 Å below the narrow slab's faces moved by up to 1.1 Å, which in a metastable crystal may begin another phase. Part of the gain would then be the crystal's, and grow with the slab's thickness. Even in the plane's own cell, the clean faces are a reconstruction that the search found, and which may need heat to form. Relaxed as they were cut, their work without spin is 1.07 J/m², or 45%, higher. The wider slab's relaxation reaches its held middle, whose bonds changed by up to 2.3% and whose forces reach 2.1 eV/Å. So a thicker slab may give a lower work.", "r2SCAN": 2.29, "PBEsol": 1.996, "r2SCAN+rVV10": 2.48, "HSE06": 2.2}, {"member": "(1 0 -1 1)", "note": "r²SCAN+rVV10 gave no result. The electrons didn't converge. Beyond an opening of 1.05 Å, a step in r²SCAN's energy doesn't fit the tractions at its ends. Atoms over 2 Å below the clean slab's faces moved by up to 1.1 Å, which in a metastable crystal may begin another phase. Part of the gain would then be the crystal's, and grow with the slab's thickness.", "r2SCAN": 2.29, "PBEsol": 1.973, "HSE06": 2.18}, {"member": "(1 1 -2 0)", "note": "No wider cell was searched. From either of two starts, a single point for PBEsol's value kept under half the moments of the state that it repeats, so it may be another magnetic state's. The clean slab's relaxation reaches its held middle, whose bonds changed by up to 0.6% and whose forces reach 0.6 eV/Å. So a thicker slab may give a lower work. Atoms over 2 Å below the clean slab's faces moved by up to 1.0 Å, which in a metastable crystal may begin another phase. Part of the gain would then be the crystal's, and grow with the slab's thickness. Even in the plane's own cell, the clean faces are a reconstruction that the search found, and which may need heat to form. Relaxed as they were cut, their work without spin is 0.71 J/m², or 23%, higher. The cut's two faces differ, and charge or a field can pass between them through so thin a slab. The work may then depend on its thickness. The rigid cut has no gap, as is usual for a polar cut, whose work may be much lower with a stepped cut in a larger cell than was searched.", "r2SCAN": 3.03, "PBEsol": 2.61, "r2SCAN+rVV10": 3.19, "HSE06": 2.94}, {"member": "(0 1 -1 2)", "note": "No wider cell was searched. A trial of moments didn't converge, so a lower magnetic state may have been missed. The clean slab's relaxation reaches its held middle, whose bonds changed by up to 0.8% and whose forces reach 0.9 eV/Å. So a thicker slab may give a lower work. Atoms over 2 Å below the clean slab's faces moved by up to 1.0 Å, which in a metastable crystal may begin another phase. Part of the gain would then be the crystal's, and grow with the slab's thickness. Even in the plane's own cell, the clean faces are a reconstruction that the search found, and which may need heat to form. Relaxed as they were cut, their work without spin is 1.36 J/m², or 51%, higher. The cut's two faces differ, and charge or a field can pass between them through so thin a slab. The work may then depend on its thickness.", "r2SCAN": 2.65, "PBEsol": 2.31, "r2SCAN+rVV10": 2.81, "HSE06": 2.57}, {"member": "(1 0 -1 4)", "note": "No wider cell was searched. A trial of moments didn't converge, so a lower magnetic state may have been missed. One of the structures that were tried didn't converge, or ran out of time, so a lower one may have been missed. The clean slab's relaxation reaches its held middle, whose bonds changed by up to 3.5% and whose forces reach 1.8 eV/Å. So a thicker slab may give a lower work. Atoms over 2 Å below the clean slab's faces moved by up to 1.0 Å, which in a metastable crystal may begin another phase. Part of the gain would then be the crystal's, and grow with the slab's thickness. Even in the plane's own cell, the clean faces are a reconstruction that the search found, and which may need heat to form. Relaxed as they were cut, their work without spin is 0.57 J/m², or 15%, higher.", "r2SCAN": 3.8, "PBEsol": 3.31, "r2SCAN+rVV10": 3.97, "HSE06": 3.72}], "agreement": {"margin": 0.03, "all methods": {"on_each_member's_sign": {"agree": 7, "disagree": 0}, "on_each_pair's_order": {"agree": 20, "disagree": 0, "too_close_to_tell": 1}}, "PBEsol against r2SCAN": {"on_each_member's_sign": {"agree": 7, "disagree": 0}, "on_each_pair's_order": {"agree": 20, "disagree": 0, "too_close_to_tell": 1}, "mean_difference": -0.352, "mean_absolute_difference_as_percent_of_the_mean_size": 14.4, "mean_absolute_difference_in_changes_between_members_as_percent_of_their_mean_size": 8.2}, "HSE06 against r2SCAN": {"on_each_member's_sign": {"agree": 7, "disagree": 0}, "on_each_pair's_order": {"agree": 20, "disagree": 0, "too_close_to_tell": 1}, "mean_difference": -0.101, "mean_absolute_difference_as_percent_of_the_mean_size": 4.1, "mean_absolute_difference_in_changes_between_members_as_percent_of_their_mean_size": 2.9}, "r2SCAN+rVV10 against r2SCAN": {"on_each_member's_sign": {"agree": 6, "disagree": 0}, "on_each_pair's_order": {"agree": 15, "disagree": 0}, "mean_difference": 0.18, "mean_absolute_difference_as_percent_of_the_mean_size": 7.3, "mean_absolute_difference_in_changes_between_members_as_percent_of_their_mean_size": 2.3}}}, {"quantity": "the rigid work of separation, in J/m²", "methods_and_checks": ["The work of separation is the energy to part the crystal at a cut, per unit area, and so is the sum of the two new faces' energies. The rigid one moves the two sides apart with no atom relaxed, and the traction is its slope with the opening. r²SCAN relaxed a member in VASP 6.6.1 (a patched build), and any other functional is a single point on its structures, strained to its own lattice but for HSE06 and r²SCAN+rVV10. On the cases calculated so far, the main method missed its check against published measurements, most of them taken from abstracts or at second hand: Griffith's toughness was off by 31% (0.18 MPa√m) at the median of 37 measured planes of brittle crystals, and too low in 25, and the order was right in 92% of the pairs whose measurements differ by over 30%. The plane of lowest toughness was one that is seen to cleave most readily in 36 of 47 crystals."], "members": [{"member": "(0 0 0 1)", "note": "Atoms over 2 Å below the narrow slab's faces moved by up to 1.6 Å, which in a metastable crystal may begin another phase. Part of the gain would then be the crystal's, and grow with the slab's thickness. Even in the plane's own cell, the clean faces are a reconstruction that the search found, and which may need heat to form. Relaxed as they were cut, their work without spin is 3.43 J/m², or 285%, higher. The wider slab's relaxation reaches its held middle, whose bonds changed by up to 0.4% and whose forces reach 0.6 eV/Å. So a thicker slab may give a lower work. Atoms over 2 Å below the wider slab's faces moved by up to 1.3 Å, which in a metastable crystal may begin another phase. Part of the gain would then be the crystal's, and grow with the slab's thickness.", "r2SCAN": 7.05, "PBEsol": 6.56, "r2SCAN+rVV10": 7.27}, {"member": "(1 0 -1 0)", "note": "Atoms over 2 Å below the narrow slab's faces moved by up to 1.2 Å, which in a metastable crystal may begin another phase. Part of the gain would then be the crystal's, and grow with the slab's thickness. The cut's two faces differ, and charge or a field can pass between them through so thin a slab. The work may then depend on its thickness. The rigid cut has no gap, as is usual for a polar cut, whose work may be much lower with a stepped cut in a larger cell than was searched. The wider slab's relaxation reaches its held middle, whose bonds changed by up to 1.0% and whose forces reach 0.7 eV/Å. So a thicker slab may give a lower work. Atoms over 2 Å below the wider slab's faces moved by up to 1.2 Å, which in a metastable crystal may begin another phase. Part of the gain would then be the crystal's, and grow with the slab's thickness. ", "r2SCAN": 6.72, "PBEsol": 6.23, "r2SCAN+rVV10": 6.65}, {"member": "(0 1 -1 1)", "note": "Atoms over 2 Å below the narrow slab's faces moved by up to 1.1 Å, which in a metastable crystal may begin another phase. Part of the gain would then be the crystal's, and grow with the slab's thickness. Even in the plane's own cell, the clean faces are a reconstruction that the search found, and which may need heat to form. Relaxed as they were cut, their work without spin is 1.07 J/m², or 45%, higher. The wider slab's relaxation reaches its held middle, whose bonds changed by up to 2.3% and whose forces reach 2.1 eV/Å. So a thicker slab may give a lower work.", "r2SCAN": 5.83, "PBEsol": 5.52, "r2SCAN+rVV10": 6.04}, {"member": "(1 0 -1 1)", "note": "r²SCAN+rVV10 gave no result. The electrons didn't converge. Beyond an opening of 1.05 Å, a step in r²SCAN's energy doesn't fit the tractions at its ends. Atoms over 2 Å below the clean slab's faces moved by up to 1.1 Å, which in a metastable crystal may begin another phase. Part of the gain would then be the crystal's, and grow with the slab's thickness.", "r2SCAN": 6.11, "PBEsol": 5.64}, {"member": "(1 1 -2 0)", "note": "No wider cell was searched. From either of two starts, a single point for PBEsol's value kept under half the moments of the state that it repeats, so it may be another magnetic state's. The clean slab's relaxation reaches its held middle, whose bonds changed by up to 0.6% and whose forces reach 0.6 eV/Å. So a thicker slab may give a lower work. Atoms over 2 Å below the clean slab's faces moved by up to 1.0 Å, which in a metastable crystal may begin another phase. Part of the gain would then be the crystal's, and grow with the slab's thickness. Even in the plane's own cell, the clean faces are a reconstruction that the search found, and which may need heat to form. Relaxed as they were cut, their work without spin is 0.71 J/m², or 23%, higher. The cut's two faces differ, and charge or a field can pass between them through so thin a slab. The work may then depend on its thickness. The rigid cut has no gap, as is usual for a polar cut, whose work may be much lower with a stepped cut in a larger cell than was searched.", "r2SCAN": 7.6, "PBEsol": 7.07, "r2SCAN+rVV10": 7.84}, {"member": "(0 1 -1 2)", "note": "No wider cell was searched. A trial of moments didn't converge, so a lower magnetic state may have been missed. The clean slab's relaxation reaches its held middle, whose bonds changed by up to 0.8% and whose forces reach 0.9 eV/Å. So a thicker slab may give a lower work. Atoms over 2 Å below the clean slab's faces moved by up to 1.0 Å, which in a metastable crystal may begin another phase. Part of the gain would then be the crystal's, and grow with the slab's thickness. Even in the plane's own cell, the clean faces are a reconstruction that the search found, and which may need heat to form. Relaxed as they were cut, their work without spin is 1.36 J/m², or 51%, higher. The cut's two faces differ, and charge or a field can pass between them through so thin a slab. The work may then depend on its thickness.", "r2SCAN": 6.95, "PBEsol": 6.62, "r2SCAN+rVV10": 7.18}, {"member": "(1 0 -1 4)", "note": "No wider cell was searched. A trial of moments didn't converge, so a lower magnetic state may have been missed. One of the structures that were tried didn't converge, or ran out of time, so a lower one may have been missed. The clean slab's relaxation reaches its held middle, whose bonds changed by up to 3.5% and whose forces reach 1.8 eV/Å. So a thicker slab may give a lower work. Atoms over 2 Å below the clean slab's faces moved by up to 1.0 Å, which in a metastable crystal may begin another phase. Part of the gain would then be the crystal's, and grow with the slab's thickness. Even in the plane's own cell, the clean faces are a reconstruction that the search found, and which may need heat to form. Relaxed as they were cut, their work without spin is 0.57 J/m², or 15%, higher.", "r2SCAN": 7.32, "PBEsol": 6.94, "r2SCAN+rVV10": 7.54}], "agreement": {"margin": 0.03, "all methods": {"on_each_member's_sign": {"agree": 7, "disagree": 0}, "on_each_pair's_order": {"agree": 20, "disagree": 1}}, "PBEsol against r2SCAN": {"on_each_member's_sign": {"agree": 7, "disagree": 0}, "on_each_pair's_order": {"agree": 20, "disagree": 1}, "mean_difference": -0.429, "mean_absolute_difference_as_percent_of_the_mean_size": 6.3, "mean_absolute_difference_in_changes_between_members_as_percent_of_their_mean_size": 13.5}, "r2SCAN+rVV10 against r2SCAN": {"on_each_member's_sign": {"agree": 6, "disagree": 0}, "on_each_pair's_order": {"agree": 15, "disagree": 0}, "mean_difference": 0.175, "mean_absolute_difference_as_percent_of_the_mean_size": 2.9, "mean_absolute_difference_in_changes_between_members_as_percent_of_their_mean_size": 15.0}}}, {"quantity": "the peak of the rigid traction, in GPa", "methods_and_checks": ["The work of separation is the energy to part the crystal at a cut, per unit area, and so is the sum of the two new faces' energies. The rigid one moves the two sides apart with no atom relaxed, and the traction is its slope with the opening. r²SCAN relaxed a member in VASP 6.6.1 (a patched build), and any other functional is a single point on its structures, strained to its own lattice but for HSE06 and r²SCAN+rVV10. On the cases calculated so far, the main method missed its check against published measurements, most of them taken from abstracts or at second hand: Griffith's toughness was off by 31% (0.18 MPa√m) at the median of 37 measured planes of brittle crystals, and too low in 25, and the order was right in 92% of the pairs whose measurements differ by over 30%. The plane of lowest toughness was one that is seen to cleave most readily in 36 of 47 crystals."], "members": [{"member": "(0 0 0 1)", "note": "Atoms over 2 Å below the narrow slab's faces moved by up to 1.6 Å, which in a metastable crystal may begin another phase. Part of the gain would then be the crystal's, and grow with the slab's thickness. Even in the plane's own cell, the clean faces are a reconstruction that the search found, and which may need heat to form. Relaxed as they were cut, their work without spin is 3.43 J/m², or 285%, higher. The wider slab's relaxation reaches its held middle, whose bonds changed by up to 0.4% and whose forces reach 0.6 eV/Å. So a thicker slab may give a lower work. Atoms over 2 Å below the wider slab's faces moved by up to 1.3 Å, which in a metastable crystal may begin another phase. Part of the gain would then be the crystal's, and grow with the slab's thickness.", "r2SCAN": 56.9, "PBEsol": 52.5, "r2SCAN+rVV10": 57.4}, {"member": "(1 0 -1 0)", "note": "Atoms over 2 Å below the narrow slab's faces moved by up to 1.2 Å, which in a metastable crystal may begin another phase. Part of the gain would then be the crystal's, and grow with the slab's thickness. The cut's two faces differ, and charge or a field can pass between them through so thin a slab. The work may then depend on its thickness. The rigid cut has no gap, as is usual for a polar cut, whose work may be much lower with a stepped cut in a larger cell than was searched. The wider slab's relaxation reaches its held middle, whose bonds changed by up to 1.0% and whose forces reach 0.7 eV/Å. So a thicker slab may give a lower work. Atoms over 2 Å below the wider slab's faces moved by up to 1.2 Å, which in a metastable crystal may begin another phase. Part of the gain would then be the crystal's, and grow with the slab's thickness. ", "r2SCAN": 58.0, "PBEsol": 53.3, "r2SCAN+rVV10": 58.6}, {"member": "(0 1 -1 1)", "note": "Atoms over 2 Å below the narrow slab's faces moved by up to 1.1 Å, which in a metastable crystal may begin another phase. Part of the gain would then be the crystal's, and grow with the slab's thickness. Even in the plane's own cell, the clean faces are a reconstruction that the search found, and which may need heat to form. Relaxed as they were cut, their work without spin is 1.07 J/m², or 45%, higher. The wider slab's relaxation reaches its held middle, whose bonds changed by up to 2.3% and whose forces reach 2.1 eV/Å. So a thicker slab may give a lower work.", "r2SCAN": 45.4, "PBEsol": 42.2, "r2SCAN+rVV10": 46.1}, {"member": "(1 0 -1 1)", "note": "r²SCAN+rVV10 gave no result. The electrons didn't converge. Beyond an opening of 1.05 Å, a step in r²SCAN's energy doesn't fit the tractions at its ends. Atoms over 2 Å below the clean slab's faces moved by up to 1.1 Å, which in a metastable crystal may begin another phase. Part of the gain would then be the crystal's, and grow with the slab's thickness.", "r2SCAN": 46.3, "PBEsol": 43.0}, {"member": "(1 1 -2 0)", "note": "No wider cell was searched. From either of two starts, a single point for PBEsol's value kept under half the moments of the state that it repeats, so it may be another magnetic state's. The clean slab's relaxation reaches its held middle, whose bonds changed by up to 0.6% and whose forces reach 0.6 eV/Å. So a thicker slab may give a lower work. Atoms over 2 Å below the clean slab's faces moved by up to 1.0 Å, which in a metastable crystal may begin another phase. Part of the gain would then be the crystal's, and grow with the slab's thickness. Even in the plane's own cell, the clean faces are a reconstruction that the search found, and which may need heat to form. Relaxed as they were cut, their work without spin is 0.71 J/m², or 23%, higher. The cut's two faces differ, and charge or a field can pass between them through so thin a slab. The work may then depend on its thickness. The rigid cut has no gap, as is usual for a polar cut, whose work may be much lower with a stepped cut in a larger cell than was searched.", "r2SCAN": 55.0, "PBEsol": 50.9, "r2SCAN+rVV10": 55.6}, {"member": "(0 1 -1 2)", "note": "No wider cell was searched. A trial of moments didn't converge, so a lower magnetic state may have been missed. The clean slab's relaxation reaches its held middle, whose bonds changed by up to 0.8% and whose forces reach 0.9 eV/Å. So a thicker slab may give a lower work. Atoms over 2 Å below the clean slab's faces moved by up to 1.0 Å, which in a metastable crystal may begin another phase. Part of the gain would then be the crystal's, and grow with the slab's thickness. Even in the plane's own cell, the clean faces are a reconstruction that the search found, and which may need heat to form. Relaxed as they were cut, their work without spin is 1.36 J/m², or 51%, higher. The cut's two faces differ, and charge or a field can pass between them through so thin a slab. The work may then depend on its thickness.", "r2SCAN": 53.5, "PBEsol": 49.3, "r2SCAN+rVV10": 54.1}, {"member": "(1 0 -1 4)", "note": "No wider cell was searched. A trial of moments didn't converge, so a lower magnetic state may have been missed. One of the structures that were tried didn't converge, or ran out of time, so a lower one may have been missed. The clean slab's relaxation reaches its held middle, whose bonds changed by up to 3.5% and whose forces reach 1.8 eV/Å. So a thicker slab may give a lower work. Atoms over 2 Å below the clean slab's faces moved by up to 1.0 Å, which in a metastable crystal may begin another phase. Part of the gain would then be the crystal's, and grow with the slab's thickness. Even in the plane's own cell, the clean faces are a reconstruction that the search found, and which may need heat to form. Relaxed as they were cut, their work without spin is 0.57 J/m², or 15%, higher.", "r2SCAN": 58.9, "PBEsol": 54.3, "r2SCAN+rVV10": 59.5}], "agreement": {"margin": 0.3, "all methods": {"on_each_member's_sign": {"agree": 7, "disagree": 0}, "on_each_pair's_order": {"agree": 21, "disagree": 0}}, "PBEsol against r2SCAN": {"on_each_member's_sign": {"agree": 7, "disagree": 0}, "on_each_pair's_order": {"agree": 21, "disagree": 0}, "mean_difference": -4.07, "mean_absolute_difference_as_percent_of_the_mean_size": 7.6, "mean_absolute_difference_in_changes_between_members_as_percent_of_their_mean_size": 11.0}, "r2SCAN+rVV10 against r2SCAN": {"on_each_member's_sign": {"agree": 6, "disagree": 0}, "on_each_pair's_order": {"agree": 15, "disagree": 0}, "mean_difference": 0.6, "mean_absolute_difference_as_percent_of_the_mean_size": 1.1, "mean_absolute_difference_in_changes_between_members_as_percent_of_their_mean_size": 1.2}}}, {"quantity": "Griffith's toughness at its least, in MPa√m", "methods_and_checks": ["The work of separation is the energy to part the crystal at a cut, per unit area, and so is the sum of the two new faces' energies. The rigid one moves the two sides apart with no atom relaxed, and the traction is its slope with the opening. r²SCAN relaxed a member in VASP 6.6.1 (a patched build), and any other functional is a single point on its structures, strained to its own lattice but for HSE06 and r²SCAN+rVV10. On the cases calculated so far, the main method missed its check against published measurements, most of them taken from abstracts or at second hand: Griffith's toughness was off by 31% (0.18 MPa√m) at the median of 37 measured planes of brittle crystals, and too low in 25, and the order was right in 92% of the pairs whose measurements differ by over 30%. The plane of lowest toughness was one that is seen to cleave most readily in 36 of 47 crystals."], "members": [{"member": "(0 0 0 1)", "note": "Atoms over 2 Å below the narrow slab's faces moved by up to 1.6 Å, which in a metastable crystal may begin another phase. Part of the gain would then be the crystal's, and grow with the slab's thickness. Even in the plane's own cell, the clean faces are a reconstruction that the search found, and which may need heat to form. Relaxed as they were cut, their work without spin is 3.43 J/m², or 285%, higher. The wider slab's relaxation reaches its held middle, whose bonds changed by up to 0.4% and whose forces reach 0.6 eV/Å. So a thicker slab may give a lower work. Atoms over 2 Å below the wider slab's faces moved by up to 1.3 Å, which in a metastable crystal may begin another phase. Part of the gain would then be the crystal's, and grow with the slab's thickness.", "r2SCAN": 0.35}, {"member": "(1 0 -1 0)", "note": "Atoms over 2 Å below the narrow slab's faces moved by up to 1.2 Å, which in a metastable crystal may begin another phase. Part of the gain would then be the crystal's, and grow with the slab's thickness. The cut's two faces differ, and charge or a field can pass between them through so thin a slab. The work may then depend on its thickness. The rigid cut has no gap, as is usual for a polar cut, whose work may be much lower with a stepped cut in a larger cell than was searched. The wider slab's relaxation reaches its held middle, whose bonds changed by up to 1.0% and whose forces reach 0.7 eV/Å. So a thicker slab may give a lower work. Atoms over 2 Å below the wider slab's faces moved by up to 1.2 Å, which in a metastable crystal may begin another phase. Part of the gain would then be the crystal's, and grow with the slab's thickness. ", "r2SCAN": 0.389}, {"member": "(0 1 -1 1)", "note": "Atoms over 2 Å below the narrow slab's faces moved by up to 1.1 Å, which in a metastable crystal may begin another phase. Part of the gain would then be the crystal's, and grow with the slab's thickness. Even in the plane's own cell, the clean faces are a reconstruction that the search found, and which may need heat to form. Relaxed as they were cut, their work without spin is 1.07 J/m², or 45%, higher. The wider slab's relaxation reaches its held middle, whose bonds changed by up to 2.3% and whose forces reach 2.1 eV/Å. So a thicker slab may give a lower work.", "r2SCAN": 0.47}, {"member": "(1 0 -1 1)", "note": "r²SCAN+rVV10 gave no result. The electrons didn't converge. Beyond an opening of 1.05 Å, a step in r²SCAN's energy doesn't fit the tractions at its ends. Atoms over 2 Å below the clean slab's faces moved by up to 1.1 Å, which in a metastable crystal may begin another phase. Part of the gain would then be the crystal's, and grow with the slab's thickness.", "r2SCAN": 0.453}, {"member": "(1 1 -2 0)", "note": "No wider cell was searched. From either of two starts, a single point for PBEsol's value kept under half the moments of the state that it repeats, so it may be another magnetic state's. The clean slab's relaxation reaches its held middle, whose bonds changed by up to 0.6% and whose forces reach 0.6 eV/Å. So a thicker slab may give a lower work. Atoms over 2 Å below the clean slab's faces moved by up to 1.0 Å, which in a metastable crystal may begin another phase. Part of the gain would then be the crystal's, and grow with the slab's thickness. Even in the plane's own cell, the clean faces are a reconstruction that the search found, and which may need heat to form. Relaxed as they were cut, their work without spin is 0.71 J/m², or 23%, higher. The cut's two faces differ, and charge or a field can pass between them through so thin a slab. The work may then depend on its thickness. The rigid cut has no gap, as is usual for a polar cut, whose work may be much lower with a stepped cut in a larger cell than was searched.", "r2SCAN": 0.482}, {"member": "(0 1 -1 2)", "note": "No wider cell was searched. A trial of moments didn't converge, so a lower magnetic state may have been missed. The clean slab's relaxation reaches its held middle, whose bonds changed by up to 0.8% and whose forces reach 0.9 eV/Å. So a thicker slab may give a lower work. Atoms over 2 Å below the clean slab's faces moved by up to 1.0 Å, which in a metastable crystal may begin another phase. Part of the gain would then be the crystal's, and grow with the slab's thickness. Even in the plane's own cell, the clean faces are a reconstruction that the search found, and which may need heat to form. Relaxed as they were cut, their work without spin is 1.36 J/m², or 51%, higher. The cut's two faces differ, and charge or a field can pass between them through so thin a slab. The work may then depend on its thickness.", "r2SCAN": 0.51}, {"member": "(1 0 -1 4)", "note": "No wider cell was searched. A trial of moments didn't converge, so a lower magnetic state may have been missed. One of the structures that were tried didn't converge, or ran out of time, so a lower one may have been missed. The clean slab's relaxation reaches its held middle, whose bonds changed by up to 3.5% and whose forces reach 1.8 eV/Å. So a thicker slab may give a lower work. Atoms over 2 Å below the clean slab's faces moved by up to 1.0 Å, which in a metastable crystal may begin another phase. Part of the gain would then be the crystal's, and grow with the slab's thickness. Even in the plane's own cell, the clean faces are a reconstruction that the search found, and which may need heat to form. Relaxed as they were cut, their work without spin is 0.57 J/m², or 15%, higher.", "r2SCAN": 0.62}]}]}